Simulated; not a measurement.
{"formula": "CsLuTe3O8", "space_group": "R-3", "property": "orbital make-up of the electronic states", "method": {"name": "r²SCAN, with Löwdin's projections of the states", "program": "our DFT code", "known_error": "In our tests on 61 crystals, our DFT code and VASP agreed within 0.05 eV on a centre and 1 point on a share nine times in ten, but another choice of orbitals often changes a share by 10 to 60% of itself, and typically moves a centre by 0.1 eV, or by 0.3 for an early metal's d and 0.7 for a metal's p."}, "notes": ["Our DFT code projects the states on free atoms' orbitals, made orthogonal by Löwdin's method, and our own script averages over energy, so counts and shares are approximate.", "A shell's centre is the mean energy of the middle 80% of its filled states, over all its element's atoms, and its marks are the means around their 10% and 90% points. Its count includes its share of the bonds, so a formally empty shell has one too.", "What a shell has below the lowest energy that is counted, as in the 2s bands of N, O and F, is left out, so its count can be short.", "Energies are from the valence-band top, and states are counted down to −12 eV, or −17 for Cs 5p and Te 5s. A shell may have gaps between its marks, so its centre is a mean and needn't be a level. Weight in a distant band can pull a mark far out, and the centre too.", "The shares of the highest filled and the lowest empty state are means over any states that are degenerate with them. Those within 0.3 eV can differ, since a flatter band nearby can outweigh that state.", "The rest of the states lies in shells that aren't named, such as most elements' outer s, or in no orbital, as between the atoms. Most metals' empty p shells aren't projected on, so their neighbours' counts and shares take in part of that weight.", "The empty d shell of Cs isn't projected on, so the other atoms' shares take in part of that weight.", "The d shell of Lu is wide enough to take in part of the neighbours' states, so its weight in the filled states can be too high.", "r²SCAN puts Lu's filled 4f levels too high, so their centre is too shallow.", "These states are calculated without spin–orbit coupling, which would split Cs 5p, Lu 4f and Te 5p.", "The remaining notes are on the crystal's structure and ground state.", "The gap in r²SCAN is typically 20 to 30% too narrow, by our tests."], "structure": {"cell": {"a": 7.318, "c": 28.879}, "sites": [["Cs", "6c", 0, 0, 0.1422], ["Lu", "3a", 0, 0, 0], ["Lu", "3b", 0, 0, 0.5], ["Te", "18f", 0.0009, 0.493, 0.94], ["O", "6c", 0, 0, 0.2591], ["O", "6c", 0, 0, 0.3815], ["O", "18f", 0.0075, 0.2453, 0.9523], ["O", "18f", 0.0468, 0.5379, 0.1232]], "relaxed_in": "r²SCAN", "starting_structure": "a guess, made by putting other elements into another crystal's structure, and relaxing or resizing it with learned potentials"}, "values": {"filled_shells": {"Cs 5p": {"electrons_per_atom": 6.0, "centre_eV": -6.36, "lower_mark_eV": -6.6, "upper_mark_eV": -5.5}, "Lu 5d": {"electrons_per_atom": 1.2, "centre_eV": -3.22, "lower_mark_eV": -6.4, "upper_mark_eV": -1.3}, "Lu 4f": {"electrons_per_atom": 14.0, "centre_eV": -2.06, "lower_mark_eV": -2.5, "upper_mark_eV": -1.4}, "Te 5s": {"electrons_per_atom": 1.3, "centre_eV": -8.0, "lower_mark_eV": -10.3, "upper_mark_eV": -0.4}, "Te 5p": {"electrons_per_atom": 1.9, "centre_eV": -4.26, "lower_mark_eV": -6.4, "upper_mark_eV": -0.9}, "O 2p": {"electrons_per_atom": 5.0, "centre_eV": -2.5, "lower_mark_eV": -5.8, "upper_mark_eV": -0.7}}, "shares_within_0.3_eV_of_the_valence_band_top_percent": {"O 2p": 66, "Te 5s": 15, "Te 5p": 14, "Lu 4f": 1, "Lu 5d": 1, "the rest": 3}, "shares_within_0.3_eV_of_the_conduction_band_bottom_percent": {"Te 5p": 56, "O 2p": 23, "Lu 5d": 3, "Te 5s": 2, "the rest": 16}, "shares_of_the_highest_filled_state_percent": {"O 2p": 69, "Te 5s": 15, "Te 5p": 12, "Lu 4f": 2, "the rest": 3}, "shares_of_the_lowest_empty_state_percent": {"Te 5p": 58, "O 2p": 21, "Lu 5d": 3, "Te 5s": 2, "the rest": 17}}, "ground_state": {"method": "r²SCAN", "program": "our DFT code", "energy_above_hull_meV_per_atom": 0, "magnetic_order": "none"}, "notes_on_the_results": {"notes": ["The highest energy at which Cs 5p holds most of the states is −6.18 eV, with no empty range between that and the next filled states."]}, "run_times": {"this_property": ["Our DFT code, r²SCAN single point with density of states (26 atoms, 4×4×4 k-mesh, 9×9×9 k-mesh for the density of states): 1.7 min on 16 vCPUs (Intel Xeon)."]}}